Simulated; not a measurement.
{"material": "C2/c Y₂MoO₆(100) on R-3m NaErS₂(10-14)", "family": "junctions of semiconductors and insulators", "design": {"substrate": "NaErS2", "film": "Y2MoO6", "fit": 1}, "method": "One abrupt interface between two stoichiometric slabs in vacuum, at 0 K, with the film strained to the substrate. Indices are on the axes of each space group's standard setting. Each crystal was relaxed beforehand in r²SCAN+rVV10 in VASP. The learned potential PET-MAD ranked its faces and endings, and with D3 chose the arrangement, and but for magnetic metals and some other magnets set the film's thinning and inner displacements and each slab's far face, which DFT holds as they are. r²SCAN+rVV10 in our DFT code (PAW, 480 eV, dipole correction) relaxed up to 6 Å on each side of the interface, and the same atoms of each slab alone, for up to three pairs of endings. The values are those of the pair with the highest work of separation less the cost of its two cuts, which is the potential's less what the bare slabs gain in DFT. Band edges are those of the unstrained bulk crystals in HSE06, plus any spin–orbit shift from r²SCAN in VASP, lined up by the atoms' potentials in each slab's middle, and followed to the interface along any field there.", "check_against_measurements": {"summary": "The valence offsets were compared with published measurements on 103 pairs, whatever face was measured, and the conduction offsets on 40, many of them derived from measured gaps. They were 0.91 and 0.93 eV off (root mean square). Half of the valence offsets were within 0.38 eV, but 19 missed by over 1 eV, and the worst by 3.9 eV. Sorted afterwards, those with a face that is said to be made neutral by a partly filled plane, or with a warning of a field, did no better than predicting no change, and those with a gap of over 6 eV were about 1.2 eV off. The work and the dipole are unchecked. About a fifth of the library was added after this comparison: most of its magnets, ordered alloys and semimetals, every crystal of over 24 atoms, and those with Pr, Nd or a noble gas.", "properties": {"valence offset": {"bar": "missed, with a mean error in a change of 0.92 eV, against a bar of 0.35 and 1.76 for predicting no change", "least_change_taken_as_resolved": "0.95 eV"}, "conduction offset": {"bar": "missed, with a mean error in a change of 0.70 eV, against a bar of 0.35 and 1.42 for predicting no change", "least_change_taken_as_resolved": "0.95 eV"}}}, "known_limit": "Where our DFT code holds a lanthanide's 4f shell in the core, it uses pslibrary's PAW files with an added f projector. That projector was set by agreement with VASP, so a repeat in VASP isn't wholly independent.", "warnings": ["The 4f electrons of Er are held in the core, as for a trivalent atom, by pslibrary's PAW files with an added f projector that was set by agreement with VASP.", "Only those faces of Y₂MoO₆ that have small cells were tried, so it may have one of lower energy.", "Nothing tests how far the two crystals would react in time, or whether this interface could be grown. Other faces, endings or oxygen contents can give very different values."], "substrate": {"formula": "NaErS2", "space_group": "R-3m", "lattice_lengths_A": [3.914, 3.914, 19.637], "face": "(10-14)", "cells_in_the_ending": 1, "outer_planes_before_relaxing": "NaErS₂, NaErS₂ at 2.9 Å", "on_the_relaxed_bare_face": "each element's outermost atom lies at a depth of 0.0 Å for S, 0.1 Å for Na and 0.3 Å for Er", "hse06_gap_eV": 3.14, "r2scan_rvv10_gap_without_spin_orbit_coupling_eV": 2.64, "spin_orbit_coupling_included": true, "bare_ionisation_energy_eV": 5.76, "bare_electron_affinity_eV": 2.62}, "film": {"formula": "Y2MoO6", "space_group": "C2/c", "lattice_lengths_A": [16.307, 10.98, 5.335], "face": "(100)", "cells_in_the_ending": 1, "outer_planes_before_relaxing": "O₄, Y₂Mo₂ at 1.1 Å, O₄ at 2.1 Å, O₄ at 2.5 Å", "on_the_relaxed_bare_face": "each element's outermost atom lies at a depth of 0.0 Å for O, 1.2 Å for Mo and 1.4 Å for Y", "note": "The lattice lengths are the unstrained crystal's, and the bare levels the strained film's.", "hse06_gap_eV": 3.33, "r2scan_rvv10_gap_without_spin_orbit_coupling_eV": 2.3, "spin_orbit_coupling_included": true, "bare_ionisation_energy_eV": 7.17, "bare_electron_affinity_eV": 3.84}, "fit": "2 cells of Y₂MoO₆(100) on 4 of NaErS₂(10-14), with [010] along [4-40-1], in 124.5 Å² and 328 atoms; the film is strained by +4.8% and +1.4% in the plane and −1.9% along its normal", "values": {"valence_offset_eV": -1.47, "conduction_offset_eV": -1.28, "work_of_separation_J_per_m2": 0.92, "shortest_distance_across_A": 2.25, "interface_dipole_eV": -0.06, "alignment": "staggered (type II), with the lower conduction edge in Y₂MoO₆ and the higher valence edge in NaErS₂"}, "standard_errors": {}, "definitions": {"valence_offset_eV": "The film's valence edge less the substrate's.", "conduction_offset_eV": "The film's conduction edge less the substrate's.", "work_of_separation_J_per_m2": "The energy to part the interface into two relaxed slabs, with the film still strained.", "shortest_distance_across_A": "The shortest distance between an atom of the substrate and one of the film.", "interface_dipole_eV": "How far joining raises the film's levels against the substrate's, from where a common vacuum level puts them."}, "search": ["the learned potential PET-MAD, with D3's dispersion, relaxed 32 placings, and has a work of separation of 0.97 J/m² for this one", "NaErS₂ ends, before relaxing and in one cell of its face, in NaErS₂, NaErS₂ at 2.9 Å", "Y₂MoO₆ ends, before relaxing and in one cell of its face, in O₄, Y₂Mo₂ at 1.1 Å, O₄ at 2.1 Å, O₄ at 2.5 Å", "the potential has no spin, and was given Y in place of Er"], "other_endings": [], "bonding": "shortest distance across 2.25 Å (O–Er, the film's atom first); contacts within 1.17 times their covalent radii and 0.7 Å of both atoms' shortest: O–Er 3.2 per nm² at 2.25–2.32 Å, O–Na 3.2 per nm² at 2.39–2.51 Å, Y–S 3.2 per nm² at 2.77–3.18 Å", "structure": {"cell_A": [[7.828, 7.954, 0.0], [-7.828, 7.954, 0.0], [0.0, 0.0, 56.0]], "symbols": "S Na Er S S Na Er S S Na Er S S Na Er S S Na Er S S Na Er S S Na Er S S Na Er S S Na Er S S Na Er S S Na Er S S Na Er S S Na Er S S Na Er S S Na Er S S Na Er S S Na Er S S Na Er S S Na Er S S Na Er S S Na Er S S Na Er S S Na Er S S Na Er S S Na Er S S Na Er S S Na Er S S Na Er S O O O O Y Y Mo Mo O O O O O O O O Y Y Y Y O O O O O O O O Mo Mo Y Y O O O O O O O O Y Y Mo Mo O O O O O O O O Y Y Y Y O O O O O O O O Mo Mo Y Y O O O O O O O O Y Y Mo Mo O O O O O O O O Y Y Y Y O O O O O O O O Mo Mo Y Y O O O O O O O O Y Y Mo Mo O O O O O O O O Y Y Y Y O O O O O O O O Mo Mo Y Y O O O O O O O O Y Y Mo Mo O O O O O O O O Y Y Y Y O O O O O O O O Mo Mo Y Y O O O O O O O O Y Y Mo Mo O O O O O O O O Y Y Y Y O O O O O O O O Mo Mo Y Y O O O O", "substrate_atoms": 112, "positions_from_the_learned_potential_A": [[5.87, 6.4, 7.21], [3.92, 4.33, 7.33], [-3.91, 8.18, 7.5], [-1.96, 10.11, 7.41], [-3.91, 8.34, 10.15], [5.87, 6.24, 10.14], [-1.96, 10.26, 10.15], [3.91, 4.18, 10.24], [-1.96, 10.31, 12.91], [-3.91, 8.21, 12.99], [3.91, 4.23, 12.99], [5.87, 6.1, 13.07], [3.91, 4.28, 15.7], [-1.96, 10.13, 15.78], [5.87, 6.15, 15.78], [-3.91, 8.03, 15.86], [5.87, 6.21, 18.49], [3.91, 4.1, 18.57], [-3.91, 8.08, 18.57], [-1.96, 9.95, 18.65], [-3.92, 8.14, 21.29], [5.91, 6.02, 21.44], [-1.95, 9.93, 21.52], [-3.83, 11.89, 21.66], [-1.84, 10.0, 24.54], [-4.05, 7.91, 24.31], [-3.98, 11.76, 24.42], [-2.01, 13.66, 24.98], [1.96, 6.4, 7.21], [0.0, 4.33, 7.33], [0.0, 0.22, 7.5], [1.96, 2.15, 7.41], [0.0, 0.38, 10.15], [1.96, 6.24, 10.14], [1.96, 2.31, 10.15], [-0.0, 4.18, 10.24], [1.96, 2.35, 12.91], [0.0, 0.25, 12.99], [0.0, 4.23, 12.99], [1.96, 6.1, 13.07], [0.0, 4.28, 15.7], [1.96, 2.18, 15.78], [1.96, 6.15, 15.78], [0.0, 0.07, 15.86], [1.96, 6.21, 18.49], [0.0, 4.1, 18.57], [0.0, 0.13, 18.57], [1.96, 2.0, 18.65], [-0.03, 0.17, 21.28], [2.0, 6.0, 21.44], [1.94, 2.09, 21.38], [0.02, 4.01, 21.42], [1.8, 2.18, 23.97], [0.05, 0.1, 24.4], [-0.15, 4.09, 24.22], [2.03, 5.82, 24.91], [-5.87, 6.4, 7.21], [0.0, 12.28, 7.33], [0.0, 8.18, 7.5], [1.96, 10.11, 7.41], [0.0, 8.34, 10.15], [-5.87, 6.24, 10.14], [1.96, 10.26, 10.15], [-0.0, 12.14, 10.24], [1.96, 10.31, 12.91], [0.0, 8.21, 12.99], [0.0, 12.18, 12.99], [-5.87, 6.1, 13.07], [0.0, 12.23, 15.7], [1.96, 10.13, 15.78], [-5.87, 6.15, 15.78], [0.0, 8.03, 15.86], [-5.87, 6.21, 18.49], [-0.0, 12.06, 18.57], [0.0, 8.08, 18.57], [1.96, 9.95, 18.65], [0.03, 8.09, 21.34], [-5.91, 6.02, 21.24], [1.98, 9.96, 21.5], [-0.03, 11.81, 21.59], [2.02, 10.05, 24.51], [-0.02, 7.8, 24.3], [0.15, 12.07, 24.34], [1.87, 13.95, 23.83], [-1.95, 6.4, 7.21], [-3.91, 4.33, 7.33], [3.91, 8.18, 7.5], [-1.96, 2.15, 7.41], [3.91, 8.34, 10.15], [-1.96, 6.24, 10.14], [-1.96, 2.31, 10.15], [-3.91, 4.18, 10.24], [-1.96, 2.35, 12.91], [3.91, 8.21, 12.99], [-3.91, 4.23, 12.99], [-1.96, 6.1, 13.07], [-3.91, 4.28, 15.7], [-1.96, 2.18, 15.78], [-1.96, 6.15, 15.78], [3.91, 8.03, 15.86], [-1.96, 6.21, 18.49], [-3.91, 4.1, 18.57], [3.91, 8.08, 18.57], [-1.96, 2.0, 18.65], [3.92, 8.08, 21.35], [-1.99, 6.0, 21.22], [-1.95, 2.11, 21.37], [3.84, 11.87, 21.38], [-2.05, 2.26, 23.97], [4.12, 7.98, 24.34], [-3.91, 4.28, 24.14], [-1.99, 5.99, 23.82], [-2.04, 4.91, 48.78], [-0.95, 2.02, 48.79], [0.68, 5.18, 48.62], [2.75, 11.22, 48.62], [2.66, 5.11, 47.43], [2.81, 9.22, 47.43], [-0.82, 5.1, 47.63], [6.74, 8.75, 47.64], [-1.17, 6.76, 46.87], [5.1, 9.11, 46.85], [0.78, 8.92, 46.65], [2.96, 7.15, 46.66], [-1.09, 3.72, 46.43], [0.25, 1.09, 46.42], [1.17, 5.09, 46.02], [2.83, 10.73, 46.03], [4.69, 6.96, 45.1], [0.98, 7.17, 45.12], [0.89, 3.08, 45.19], [4.8, 11.02, 45.17], [4.59, 9.01, 44.06], [-1.05, 7.27, 44.06], [-1.0, 2.5, 43.93], [-2.45, 5.0, 43.95], [1.06, 9.16, 43.75], [2.73, 6.89, 43.75], [2.9, 11.52, 43.58], [0.45, 5.05, 43.56], [6.42, 9.12, 42.8], [-1.15, 5.41, 42.79], [2.87, 8.81, 42.55], [3.05, 5.04, 42.57], [5.05, 9.5, 41.63], [-1.58, 6.78, 41.65], [-0.12, 1.29, 41.55], [-1.24, 4.11, 41.55], [3.72, 6.98, 41.12], [0.93, 8.14, 41.13], [2.47, 10.71, 41.05], [1.27, 5.46, 41.02], [-3.19, 3.43, 40.12], [0.56, 3.23, 40.1], [5.02, 7.1, 39.88], [0.84, 6.83, 39.89], [4.61, 8.69, 39.1], [-0.75, 7.19, 39.11], [-1.38, 3.07, 38.94], [-3.03, 5.37, 38.94], [4.62, 5.77, 38.75], [2.13, 7.25, 38.74], [2.94, 11.18, 38.64], [0.74, 4.96, 38.64], [-1.3, 5.04, 37.54], [-1.05, 1.33, 37.54], [2.82, 9.24, 37.54], [2.66, 5.08, 37.54], [-1.39, 7.12, 36.45], [4.74, 9.36, 36.44], [0.85, 8.55, 36.33], [3.34, 7.06, 36.34], [-0.97, 3.29, 36.14], [-3.23, 4.97, 36.14], [0.86, 5.64, 35.98], [6.23, 7.12, 35.97], [0.46, 7.21, 35.2], [4.64, 7.49, 35.19], [0.83, 2.93, 34.96], [-2.91, 3.14, 34.98], [-0.91, 7.59, 34.04], [4.21, 8.86, 34.06], [1.76, 7.34, 33.96], [4.55, 6.18, 33.95], [-2.24, 5.08, 33.53], [-1.12, 2.26, 33.53], [0.43, 4.83, 33.45], [3.14, 11.51, 33.43], [2.6, 5.51, 32.53], [2.43, 9.28, 32.51], [-0.94, 5.2, 32.28], [6.63, 8.9, 32.29], [-1.32, 6.78, 31.51], [5.04, 9.25, 31.53], [4.4, 5.16, 31.34], [2.73, 7.44, 31.33], [-1.34, 3.86, 31.14], [0.1, 1.35, 31.13], [0.9, 5.29, 31.03], [2.61, 11.01, 31.03], [4.48, 7.17, 29.99], [0.79, 7.36, 29.97], [0.7, 3.28, 29.93], [4.59, 11.18, 29.93], [4.34, 9.24, 28.98], [2.62, 3.48, 28.91], [-1.24, 2.61, 28.66], [-2.56, 5.25, 28.59], [0.75, 9.39, 28.4], [2.52, 7.21, 28.46], [6.66, 7.52, 28.32], [0.44, 5.27, 28.37], [6.25, 9.14, 27.55], [-1.14, 5.67, 27.54], [2.75, 9.17, 27.53], [2.69, 5.22, 27.58], [4.81, 8.95, 26.48], [-4.61, 11.1, 26.49], [-0.34, 1.36, 26.39], [-1.1, 4.4, 26.32], [-5.95, 8.89, 48.78], [-4.86, 5.99, 48.79], [-3.24, 9.16, 48.62], [6.67, 7.24, 48.62], [-1.26, 9.09, 47.43], [-1.1, 13.2, 47.43], [-4.73, 9.07, 47.63], [2.82, 12.73, 47.64], [-5.09, 10.73, 46.87], [1.18, 13.09, 46.85], [4.7, 4.94, 46.65], [-0.96, 11.13, 46.66], [-5.0, 7.7, 46.43], [-3.66, 5.07, 46.42], [-2.75, 9.07, 46.02], [-1.08, 14.7, 46.03], [0.78, 10.93, 45.1], [-2.93, 11.15, 45.12], [-3.02, 7.05, 45.19], [0.89, 15.0, 45.17], [0.68, 12.99, 44.06], [2.87, 3.29, 44.06], [-4.92, 6.48, 43.93], [-6.36, 8.97, 43.95], [4.97, 5.18, 43.75], [-1.18, 10.86, 43.75], [6.82, 7.54, 43.58], [-3.47, 9.03, 43.56], [2.5, 13.09, 42.8], [-5.06, 9.39, 42.79], [-1.04, 12.78, 42.55], [-0.87, 9.02, 42.57], [1.13, 13.48, 41.63], [2.34, 2.81, 41.65], [-4.03, 5.27, 41.55], [-5.15, 8.09, 41.55], [-0.19, 10.96, 41.12], [-2.99, 12.11, 41.13], [6.38, 6.73, 41.05], [-2.65, 9.44, 41.02], [-7.1, 7.41, 40.12], [-3.36, 7.21, 40.1], [1.1, 11.08, 39.88], [-3.07, 10.81, 39.89], [0.7, 12.66, 39.1], [3.16, 3.22, 39.11], [-5.3, 7.05, 38.94], [0.88, 1.39, 38.94], [0.71, 9.74, 38.75], [-1.78, 11.23, 38.74], [6.86, 7.2, 38.64], [-3.18, 8.93, 38.64], [-5.22, 9.01, 37.54], [-4.96, 5.31, 37.54], [-1.1, 13.22, 37.54], [-1.26, 9.05, 37.54], [2.53, 3.14, 36.45], [0.83, 13.34, 36.44], [-3.06, 12.53, 36.33], [-0.57, 11.04, 36.34], [-4.88, 7.27, 36.14], [0.68, 1.0, 36.14], [-3.05, 9.61, 35.98], [2.32, 11.1, 35.97], [-3.45, 11.19, 35.2], [0.72, 11.46, 35.19], [-3.08, 6.9, 34.96], [-6.82, 7.11, 34.98], [3.0, 3.62, 34.04], [0.3, 12.83, 34.06], [-2.16, 11.32, 33.96], [0.63, 10.16, 33.95], [-6.15, 9.05, 33.53], [-5.03, 6.23, 33.53], [-3.49, 8.81, 33.45], [7.05, 7.53, 33.43], [-1.31, 9.49, 32.53], [-1.48, 13.26, 32.51], [-4.85, 9.18, 32.28], [2.71, 12.88, 32.29], [2.6, 2.8, 31.5], [1.13, 13.24, 31.53], [0.48, 9.14, 31.3], [-1.18, 11.42, 31.32], [-5.24, 7.84, 31.13], [-3.82, 5.33, 31.11], [-3.01, 9.27, 31.03], [6.54, 7.02, 31.01], [0.56, 11.09, 29.97], [-3.14, 11.37, 30.01], [-3.18, 7.27, 29.94], [0.68, 15.17, 29.91], [0.52, 13.19, 28.92], [-1.25, 7.51, 28.94], [-5.14, 6.53, 28.54], [-6.44, 9.2, 28.67], [4.65, 5.4, 28.56], [-1.43, 11.15, 28.47], [2.73, 11.47, 28.35], [-3.48, 9.11, 28.34], [2.25, 13.03, 27.56], [-5.04, 9.63, 27.57], [-1.24, 13.17, 27.61], [-1.23, 9.18, 27.54], [0.79, 12.71, 26.46], [-1.05, 7.1, 26.46], [-4.37, 5.1, 26.28], [-5.24, 8.47, 26.34]], "relaxed_positions_A": [[5.87, 6.4, 7.21], [3.92, 4.33, 7.33], [-3.91, 8.18, 7.5], [-1.96, 10.11, 7.41], [-3.91, 8.34, 10.15], [5.87, 6.24, 10.14], [-1.96, 10.26, 10.15], [3.91, 4.18, 10.24], [-1.96, 10.31, 12.91], [-3.91, 8.21, 12.99], [3.91, 4.23, 12.99], [5.87, 6.1, 13.07], [3.91, 4.28, 15.7], [-1.96, 10.13, 15.78], [5.87, 6.15, 15.78], [-3.91, 8.03, 15.86], [5.87, 6.21, 18.49], [3.91, 4.1, 18.57], [-3.91, 8.08, 18.57], [-1.96, 9.95, 18.65], [-3.92, 8.16, 21.26], [5.91, 6.01, 21.39], [-1.95, 9.94, 21.42], [-3.84, 11.86, 21.63], [-1.84, 9.99, 24.52], [-4.05, 7.9, 24.21], [-3.97, 11.72, 24.34], [-2.01, 13.6, 24.91], [1.96, 6.4, 7.21], [0.0, 4.33, 7.33], [0.0, 0.22, 7.5], [1.96, 2.15, 7.41], [0.0, 0.38, 10.15], [1.96, 6.24, 10.14], [1.96, 2.31, 10.15], [-0.0, 4.18, 10.24], [1.96, 2.35, 12.91], [0.0, 0.25, 12.99], [0.0, 4.23, 12.99], [1.96, 6.1, 13.07], [0.0, 4.28, 15.7], [1.96, 2.18, 15.78], [1.96, 6.15, 15.78], [0.0, 0.07, 15.86], [1.96, 6.21, 18.49], [0.0, 4.1, 18.57], [0.0, 0.13, 18.57], [1.96, 2.0, 18.65], [-0.04, 0.2, 21.26], [2.0, 6.0, 21.4], [1.93, 2.08, 21.35], [0.01, 3.98, 21.39], [1.8, 2.18, 23.93], [0.04, 0.09, 24.28], [-0.16, 4.07, 24.13], [2.03, 5.77, 24.82], [-5.87, 6.4, 7.21], [0.0, 12.28, 7.33], [0.0, 8.18, 7.5], [1.96, 10.11, 7.41], [0.0, 8.34, 10.15], [-5.87, 6.24, 10.14], [1.96, 10.26, 10.15], [-0.0, 12.14, 10.24], [1.96, 10.31, 12.91], [0.0, 8.21, 12.99], [0.0, 12.18, 12.99], [-5.87, 6.1, 13.07], [0.0, 12.23, 15.7], [1.96, 10.13, 15.78], [-5.87, 6.15, 15.78], [0.0, 8.03, 15.86], [-5.87, 6.21, 18.49], [0.0, 12.06, 18.57], [0.0, 8.08, 18.57], [1.96, 9.95, 18.65], [0.02, 8.11, 21.31], [-5.91, 6.02, 21.21], [1.97, 9.96, 21.41], [-0.03, 11.79, 21.57], [2.03, 10.04, 24.48], [-0.02, 7.78, 24.2], [0.15, 12.03, 24.28], [1.87, 13.89, 23.82], [-1.95, 6.4, 7.21], [-3.91, 4.33, 7.33], [3.91, 8.18, 7.5], [-1.96, 2.15, 7.41], [3.91, 8.34, 10.15], [-1.96, 6.24, 10.14], [-1.96, 2.31, 10.15], [-3.91, 4.18, 10.24], [-1.96, 2.35, 12.91], [3.91, 8.21, 12.99], [-3.91, 4.23, 12.99], [-1.96, 6.1, 13.07], [-3.91, 4.28, 15.7], [-1.96, 2.18, 15.78], [-1.96, 6.15, 15.78], [3.91, 8.03, 15.86], [-1.96, 6.21, 18.49], [-3.91, 4.1, 18.57], [3.91, 8.08, 18.57], [-1.96, 2.0, 18.65], [3.92, 8.1, 21.32], [-2.0, 6.0, 21.2], [-1.96, 2.1, 21.34], [3.83, 11.84, 21.35], [-2.06, 2.26, 23.94], [4.14, 7.96, 24.24], [-3.92, 4.25, 24.05], [-2.0, 5.94, 23.82], [-2.01, 4.88, 48.67], [-0.92, 1.98, 48.69], [0.7, 5.14, 48.52], [2.78, 11.18, 48.51], [2.68, 5.07, 47.33], [2.84, 9.19, 47.33], [-0.79, 5.06, 47.53], [6.77, 8.71, 47.54], [-1.15, 6.72, 46.76], [5.12, 9.07, 46.75], [0.81, 8.89, 46.55], [2.98, 7.12, 46.55], [-1.06, 3.69, 46.32], [0.28, 1.05, 46.32], [1.19, 5.05, 45.91], [2.86, 10.69, 45.92], [4.72, 6.92, 45.0], [1.01, 7.13, 45.01], [0.92, 3.04, 45.09], [4.83, 10.99, 45.07], [4.62, 8.97, 43.95], [-1.02, 7.23, 43.96], [-0.98, 2.46, 43.82], [-2.42, 4.96, 43.84], [1.09, 9.12, 43.65], [2.76, 6.85, 43.64], [2.93, 11.48, 43.47], [0.47, 5.01, 43.46], [6.44, 9.08, 42.69], [-1.12, 5.38, 42.68], [2.9, 8.77, 42.45], [3.07, 5.0, 42.47], [5.07, 9.46, 41.53], [-1.55, 6.75, 41.55], [-0.09, 1.25, 41.45], [-1.21, 4.07, 41.44], [3.75, 6.94, 41.02], [0.95, 8.1, 41.02], [2.5, 10.67, 40.94], [1.3, 5.42, 40.92], [-3.16, 3.4, 40.02], [0.59, 3.19, 40.0], [5.04, 7.07, 39.77], [0.87, 6.79, 39.78], [4.64, 8.65, 39.0], [-0.73, 7.16, 39.01], [-1.36, 3.04, 38.83], [-3.0, 5.33, 38.84], [4.65, 5.73, 38.65], [2.16, 7.22, 38.63], [2.97, 11.14, 38.53], [0.76, 4.92, 38.53], [-1.27, 5.0, 37.43], [-1.02, 1.29, 37.44], [2.85, 9.2, 37.44], [2.69, 5.04, 37.43], [-1.36, 7.08, 36.34], [4.77, 9.32, 36.34], [0.88, 8.52, 36.22], [3.37, 7.02, 36.24], [-0.94, 3.26, 36.03], [-3.21, 4.94, 36.03], [0.89, 5.6, 35.88], [6.26, 7.09, 35.86], [0.49, 7.18, 35.1], [4.66, 7.45, 35.09], [0.86, 2.89, 34.85], [-2.88, 3.1, 34.87], [-0.88, 7.56, 33.93], [4.24, 8.82, 33.95], [1.78, 7.3, 33.85], [4.58, 6.15, 33.85], [-2.21, 5.04, 33.42], [-1.09, 2.22, 33.43], [0.46, 4.79, 33.35], [3.17, 11.47, 33.32], [2.63, 5.47, 32.42], [2.46, 9.24, 32.4], [-0.91, 5.16, 32.18], [6.65, 8.87, 32.19], [-1.3, 6.74, 31.42], [5.06, 9.22, 31.45], [4.44, 5.12, 31.26], [2.76, 7.4, 31.24], [-1.32, 3.83, 31.05], [0.12, 1.33, 31.03], [0.92, 5.26, 30.94], [2.63, 10.99, 30.94], [4.51, 7.14, 29.89], [0.82, 7.33, 29.87], [0.72, 3.26, 29.81], [4.61, 11.16, 29.81], [4.36, 9.21, 28.89], [2.65, 3.46, 28.83], [-1.23, 2.58, 28.57], [-2.53, 5.22, 28.49], [0.78, 9.33, 28.34], [2.57, 7.18, 28.39], [6.66, 7.48, 28.26], [0.48, 5.27, 28.3], [6.25, 9.09, 27.47], [-1.1, 5.64, 27.45], [2.76, 9.14, 27.43], [2.72, 5.19, 27.48], [4.82, 8.88, 26.41], [-4.58, 11.07, 26.41], [-0.33, 1.28, 26.31], [-1.01, 4.37, 26.25], [-5.92, 8.85, 48.67], [-4.83, 5.96, 48.69], [-3.21, 9.12, 48.52], [6.69, 7.2, 48.51], [-1.23, 9.05, 47.33], [-1.07, 13.16, 47.33], [-4.7, 9.04, 47.53], [2.85, 12.69, 47.54], [-5.06, 10.7, 46.76], [1.21, 13.05, 46.75], [4.73, 4.91, 46.55], [-0.93, 11.09, 46.55], [-4.97, 7.66, 46.32], [-3.63, 5.03, 46.32], [-2.72, 9.03, 45.91], [-1.06, 14.67, 45.92], [0.81, 10.9, 45.0], [-2.9, 11.11, 45.01], [-2.99, 7.02, 45.09], [0.92, 14.96, 45.07], [0.7, 12.95, 43.95], [2.9, 3.26, 43.96], [-4.89, 6.44, 43.82], [-6.34, 8.94, 43.84], [5.0, 5.15, 43.65], [-1.15, 10.83, 43.64], [6.85, 7.5, 43.47], [-3.44, 8.99, 43.46], [2.53, 13.06, 42.69], [-5.04, 9.35, 42.68], [-1.01, 12.75, 42.45], [-0.84, 8.98, 42.47], [1.16, 13.44, 41.53], [2.37, 2.77, 41.55], [-4.0, 5.23, 41.45], [-5.12, 8.05, 41.44], [-0.17, 10.92, 41.02], [-2.96, 12.08, 41.02], [6.41, 6.7, 40.94], [-2.62, 9.4, 40.92], [-7.07, 7.38, 40.02], [-3.33, 7.17, 40.0], [1.13, 11.04, 39.77], [-3.05, 10.77, 39.78], [0.72, 12.63, 39.0], [3.19, 3.18, 39.01], [-5.27, 7.01, 38.83], [0.91, 1.35, 38.84], [0.73, 9.71, 38.65], [-1.75, 11.19, 38.63], [6.88, 7.16, 38.53], [-3.15, 8.9, 38.53], [-5.19, 8.98, 37.43], [-4.93, 5.27, 37.44], [-1.07, 13.18, 37.44], [-1.23, 9.02, 37.43], [2.56, 3.1, 36.34], [0.85, 13.3, 36.34], [-3.03, 12.49, 36.22], [-0.54, 11.0, 36.24], [-4.85, 7.23, 36.03], [0.71, 0.96, 36.03], [-3.02, 9.58, 35.88], [2.35, 11.06, 35.86], [-3.43, 11.15, 35.1], [0.75, 11.43, 35.09], [-3.05, 6.87, 34.85], [-6.8, 7.08, 34.87], [3.03, 3.58, 33.93], [0.33, 12.8, 33.95], [-2.13, 11.28, 33.85], [0.66, 10.12, 33.85], [-6.12, 9.02, 33.42], [-5.0, 6.2, 33.43], [-3.46, 8.77, 33.35], [7.08, 7.5, 33.32], [-1.28, 9.45, 32.42], [-1.45, 13.22, 32.4], [-4.82, 9.14, 32.18], [2.74, 12.84, 32.19], [2.63, 2.77, 31.42], [1.15, 13.21, 31.45], [0.52, 9.1, 31.22], [-1.15, 11.38, 31.24], [-5.23, 7.81, 31.04], [-3.8, 5.3, 31.01], [-3.0, 9.23, 30.94], [6.57, 7.0, 30.93], [0.59, 11.06, 29.87], [-3.12, 11.33, 29.9], [-3.17, 7.23, 29.81], [0.7, 15.14, 29.79], [0.53, 13.15, 28.86], [-1.23, 7.48, 28.87], [-5.13, 6.5, 28.46], [-6.42, 9.19, 28.59], [4.68, 5.35, 28.49], [-1.39, 11.1, 28.4], [2.72, 11.43, 28.28], [-3.46, 9.1, 28.26], [2.27, 12.98, 27.46], [-5.02, 9.61, 27.48], [-1.22, 13.13, 27.52], [-1.21, 9.14, 27.44], [0.8, 12.67, 26.39], [-1.02, 7.07, 26.39], [-4.36, 5.01, 26.2], [-5.18, 8.43, 26.26]], "largest_force_eV_per_A": 0.041}, "notes_on_the_results": {"warnings": ["In the slab of Y₂MoO₆, the elements' potentials have shifted from the bulk's by amounts that differ by 0.44 eV, and their mean places its edges."]}, "run_times": ["structure search with the learned potential PET-MAD and D3 (328 atoms): 888 s on 16 vCPUs (Intel Xeon).", "r²SCAN+rVV10 potentials and edges of a bulk crystal in our DFT code, 2 runs (4 to 36 atoms): 5 to 29 s each on 16 vCPUs (AMD EPYC, Intel Xeon).", "HSE06 band edges of a bulk crystal in our DFT code (4 atoms): 14 s on 16 vCPUs (AMD EPYC).", "HSE06 band edges of a bulk crystal in our DFT code (36 atoms): 14 s on 60 vCPUs (AMD EPYC).", "r²SCAN+rVV10 relaxation of a slab in our DFT code, 3 runs (112 to 328 atoms): 246 to 3,473 s each on 16 vCPUs (Intel Xeon).", "r²SCAN+rVV10 single point of a slab in our DFT code, 3 runs (112 to 328 atoms): 62 to 547 s each on 16 vCPUs (Intel Xeon)."]}